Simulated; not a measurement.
{"series": "Reactions with CH3C(O)OH in the gas: protolysis, by its H–CH3C(O)O, at a precursor's C2H5", "what_changes": "the precursor, which may be a fragment of one or the product of its earlier exchanges, and may never have been made", "about": "These values are gathered from the members' own records, and the series may have further members that aren't given here. A pair of members is compared in the methods that have both. The methods disagree on it if two put it in opposite orders, each by more than any stated margin, and it's otherwise too close to tell if one is within that margin. Signs are counted likewise. A percentage is null where the mean size is within the margin. Agreement between methods doesn't show that they're right.", "quantities": [{"quantity": "the reaction's enthalpy at 298 K, in kJ/mol", "methods_and_checks": ["Single points in def2-TZVPD in PySCF, on ωB97X-D3(BJ) structures (or in a few cases ωB97X-V's) that the learned potential OrbMol-v2 proposed, with harmonic thermal terms. Each is one reaction of free molecules in the gas, which was listed by rule, and the pair may react faster in another way. Against measurements on small molecules, ωB97M-V missed three of our five marks. Its reaction enthalpies are off by 7 kJ/mol on average (8%) in 27 cases with no transition metal, which passed, and by 20 (24%) in 14 with one, which missed. Its 16 rates of abstraction are off threefold on average, which passed. Its 12 other rates are off twentyfold, and their changes between like cases by 106%, which missed. The worst are its only two of transition metals: Ti(NMe2)4 with NH3 is ten million times too slow, for no known reason, and Fe(CO)4 with H2, which changes spin, 20,000 times too fast. Its 20 activation energies are off by 7 kJ/mol (42%), which missed. In that order CCSD(T), which lacks that Ti case, is off by 6%, 16%, elevenfold, eightfold and 21%. Four more cases have no calculated rate. Nearly all the rates are of silanes and germanes, and none is of Mo, W, Ru, Rh or Ir, nor of an exchange between centres, a silylation, an addition to an oxo or a transfer of O."], "members": [{"member": "Al(C2H5)3 + CH3C(O)OH → Al(CH3C(O)O)(C2H5)2 + C2H6", "note": "Its own record has doubts.", "ωB97M-V": -232.5, "PW6B95-D3(BJ)": -236.0, "PBE0-D3(BJ)": -225.7, "r²SCAN-D4": -238.0}, {"member": "Ga(C2H5)3 + CH3C(O)OH → Ga(CH3C(O)O)(C2H5)2 + C2H6", "note": "Its own record has doubts.", "ωB97M-V": -169.5, "PW6B95-D3(BJ)": -173.3, "PBE0-D3(BJ)": -163.0, "r²SCAN-D4": -176.2}], "agreement": {"margin": 4.0, "all methods": {"on_each_member's_sign": {"agree": 2, "disagree": 0}, "on_each_pair's_order": {"agree": 1, "disagree": 0}}, "PW6B95-D3(BJ) against ωB97M-V": {"on_each_member's_sign": {"agree": 2, "disagree": 0}, "on_each_pair's_order": {"agree": 1, "disagree": 0}, "mean_difference": -3.65, "mean_absolute_difference_as_percent_of_the_mean_size": 1.8, "mean_absolute_difference_in_changes_between_members_as_percent_of_their_mean_size": 0.5}, "PBE0-D3(BJ) against ωB97M-V": {"on_each_member's_sign": {"agree": 2, "disagree": 0}, "on_each_pair's_order": {"agree": 1, "disagree": 0}, "mean_difference": 6.65, "mean_absolute_difference_as_percent_of_the_mean_size": 3.3, "mean_absolute_difference_in_changes_between_members_as_percent_of_their_mean_size": 0.5}, "r²SCAN-D4 against ωB97M-V": {"on_each_member's_sign": {"agree": 2, "disagree": 0}, "on_each_pair's_order": {"agree": 1, "disagree": 0}, "mean_difference": -6.1, "mean_absolute_difference_as_percent_of_the_mean_size": 3.0, "mean_absolute_difference_in_changes_between_members_as_percent_of_their_mean_size": 1.9}}}, {"quantity": "the enthalpy of the fastest path's highest saddle over the free reactants at 298 K, in kJ/mol", "methods_and_checks": ["Single points in def2-TZVPD in PySCF, on ωB97X-D3(BJ) structures (or in a few cases ωB97X-V's) that the learned potential OrbMol-v2 proposed, with harmonic thermal terms. Each is one reaction of free molecules in the gas, which was listed by rule, and the pair may react faster in another way. Against measurements on small molecules, ωB97M-V missed three of our five marks. Its reaction enthalpies are off by 7 kJ/mol on average (8%) in 27 cases with no transition metal, which passed, and by 20 (24%) in 14 with one, which missed. Its 16 rates of abstraction are off threefold on average, which passed. Its 12 other rates are off twentyfold, and their changes between like cases by 106%, which missed. The worst are its only two of transition metals: Ti(NMe2)4 with NH3 is ten million times too slow, for no known reason, and Fe(CO)4 with H2, which changes spin, 20,000 times too fast. Its 20 activation energies are off by 7 kJ/mol (42%), which missed. In that order CCSD(T), which lacks that Ti case, is off by 6%, 16%, elevenfold, eightfold and 21%. Four more cases have no calculated rate. Nearly all the rates are of silanes and germanes, and none is of Mo, W, Ru, Rh or Ir, nor of an exchange between centres, a silylation, an addition to an oxo or a transfer of O."], "members": [{"member": "Al(C2H5)3 + CH3C(O)OH → Al(CH3C(O)O)(C2H5)2 + C2H6", "note": "Its own record has doubts.", "ωB97M-V": -90.6, "PW6B95-D3(BJ)": -89.6, "PBE0-D3(BJ)": -98.1, "r²SCAN-D4": -108.8}, {"member": "Ga(C2H5)3 + CH3C(O)OH → Ga(CH3C(O)O)(C2H5)2 + C2H6", "note": "Its own record has doubts.", "ωB97M-V": -38.2, "PW6B95-D3(BJ)": -35.0, "PBE0-D3(BJ)": -45.2, "r²SCAN-D4": -58.1}], "agreement": {"margin": 4.0, "all methods": {"on_each_member's_sign": {"agree": 2, "disagree": 0}, "on_each_pair's_order": {"agree": 1, "disagree": 0}}, "PW6B95-D3(BJ) against ωB97M-V": {"on_each_member's_sign": {"agree": 2, "disagree": 0}, "on_each_pair's_order": {"agree": 1, "disagree": 0}, "mean_difference": 2.1, "mean_absolute_difference_as_percent_of_the_mean_size": 3.3, "mean_absolute_difference_in_changes_between_members_as_percent_of_their_mean_size": 4.2}, "PBE0-D3(BJ) against ωB97M-V": {"on_each_member's_sign": {"agree": 2, "disagree": 0}, "on_each_pair's_order": {"agree": 1, "disagree": 0}, "mean_difference": -7.25, "mean_absolute_difference_as_percent_of_the_mean_size": 11.3, "mean_absolute_difference_in_changes_between_members_as_percent_of_their_mean_size": 1.0}, "r²SCAN-D4 against ωB97M-V": {"on_each_member's_sign": {"agree": 2, "disagree": 0}, "on_each_pair's_order": {"agree": 1, "disagree": 0}, "mean_difference": -19.1, "mean_absolute_difference_as_percent_of_the_mean_size": 29.6, "mean_absolute_difference_in_changes_between_members_as_percent_of_their_mean_size": 3.2}}}]}